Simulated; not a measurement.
{"formula": "Rb3LiOsO4", "space_group": "C2/c", "property": "orbital make-up of the electronic states", "method": {"name": "r²SCAN, with Löwdin's projections of the states", "program": "our DFT code", "known_error": "In our tests on 61 crystals, our DFT code and VASP agreed within 0.05 eV on a centre and 1 point on a share nine times in ten, but another choice of orbitals often changes a share by 10 to 60% of itself, and typically moves a centre by 0.1 eV, or by 0.3 for an early metal's d and 0.7 for a metal's p."}, "notes": ["Our DFT code projects the states on free atoms' orbitals, made orthogonal by Löwdin's method, and our own script averages over energy, so counts and shares are approximate.", "A shell's centre is the mean energy of the middle 80% of its filled states, over all its element's atoms, and its marks are the means around their 10% and 90% points. Its count includes its share of the bonds, so a formally empty shell has one too.", "What a shell has below the lowest energy that is counted, as in the 2s bands of N, O and F, is left out, so its count can be short.", "Energies are from the valence-band top, and states are counted down to −12 eV, or −17 for Rb 4p. A shell may have gaps between its marks, so its centre is a mean and needn't be a level. Weight in a distant band can pull a mark far out, and the centre too.", "The shares of the highest filled and the lowest empty state are means over any states that are degenerate with them. Those within 0.3 eV can differ, since a flatter band nearby can outweigh that state.", "The rest of the states lies in shells that aren't named, such as most elements' outer s, or in no orbital, as between the atoms. Most metals' empty p shells aren't projected on, so their neighbours' counts and shares take in part of that weight.", "These states are calculated without spin–orbit coupling, which would split Os 5d and Rb 4p.", "The remaining notes are on the crystal's structure and ground state.", "With spin–orbit coupling a gap in r²SCAN is usually too narrow, so it needn't be nearer the real one than the gap without.", "The magnetic orders were compared without spin–orbit coupling, which is strong on Os, and can change which is lowest.", "r²SCAN can choose the wrong magnetic order, or give one to a crystal that really has none."], "caution": "The crystal's structure or ground state is in some doubt; see the notes after the results.", "structure": {"cell": {"a": 10.862, "b": 10.182, "c": 6.145, "beta": 105.6}, "sites": [["Rb", "4e", 0, 0.0941, 0.25], ["Rb", "8f", 0.1567, 0.4116, 0.4715], ["Li", "4e", 0, 0.7657, 0.25], ["Os", "4c", 0.25, 0.25, 0], ["O", "8f", 0.0929, 0.3207, 0.0231], ["O", "8f", 0.1575, 0.1466, 0.7528]], "relaxed_in": "r²SCAN", "starting_structure": "a guess, made by putting other elements into another crystal's structure, and relaxing or resizing it with learned potentials"}, "values": {"filled_shells": {"Rb 4p": {"electrons_per_atom": 5.9, "centre_eV": -11.56, "lower_mark_eV": -12.1, "upper_mark_eV": -11.1}, "Os 5d": {"electrons_per_atom": 5.7, "centre_eV": -3.65, "lower_mark_eV": -6.1, "upper_mark_eV": -0.1}, "O 2p": {"electrons_per_atom": 5.1, "centre_eV": -3.52, "lower_mark_eV": -5.8, "upper_mark_eV": -1.8}}, "shares_within_0.3_eV_of_the_valence_band_top_percent": {"Os 5d": 50, "O 2p": 46, "the rest": 3}, "shares_within_0.3_eV_of_the_conduction_band_bottom_percent": {"Os 5d": 54, "O 2p": 40, "the rest": 6}, "shares_of_the_highest_filled_state_percent": {"Os 5d": 50, "O 2p": 48, "the rest": 3}, "shares_of_the_lowest_empty_state_percent": {"Os 5d": 54, "O 2p": 38, "the rest": 7}}, "ground_state": {"method": "r²SCAN", "program": "our DFT code", "energy_above_hull_meV_per_atom": 0, "magnetic_order": "antiferromagnetic"}, "notes_on_the_results": {"notes": ["The highest energy at which Rb 4p holds most of the states is −11.04 eV, and the next band begins 4.70 eV above that.", "The remaining notes are on the crystal's structure and ground state.", "The ground state's band edges weren't searched for again with spin–orbit coupling, so its gap with that may be too wide.", "Without a U, the gap in r²SCAN of a compound with moments on an open d shell can be several times too narrow."]}, "run_times": {"this_property": ["Our DFT code, r²SCAN single point with density of states (36 atoms, 45 k-points, 360-point k-mesh for the density of states, spin-polarised): 14 min on 16 vCPUs (Intel Xeon)."]}}